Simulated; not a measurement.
{"material": "P-3m1 SrZn₂As₂(0001) on Fm-3m PbS(111)", "family": "junctions of semiconductors and insulators", "design": {"substrate": "PbS", "film": "SrZn2As2", "fit": 1}, "method": "One abrupt interface between two stoichiometric slabs in vacuum, at 0 K, with the film strained to the substrate. Indices are on the axes of each space group's standard setting. Each crystal was relaxed beforehand in r²SCAN+rVV10 in VASP. The learned potential PET-MAD ranked its faces and endings, and with D3 chose the arrangement, and but for magnetic metals and some other magnets set the film's thinning and inner displacements and each slab's far face, which DFT holds as they are. r²SCAN+rVV10 in our DFT code (PAW, 480 eV, dipole correction) relaxed up to 6 Å on each side of the interface, and the same atoms of each slab alone, for up to three pairs of endings. The values are those of the pair with the highest work of separation less the cost of its two cuts, which is the potential's less what the bare slabs gain in DFT. Band edges are those of the unstrained bulk crystals in HSE06, plus any spin–orbit shift, lined up by the atoms' potentials in each slab's middle, and followed to the interface along any field there. The spin–orbit shifts of PbS are HSE06's own, on that build. They're how far the whole zone's edges move, against the mean potential, when the coupling is turned on. The spin–orbit shifts of SrZn₂As₂ are from r²SCAN in VASP.", "check_against_measurements": {"summary": "The valence offsets were compared with published measurements on 103 pairs, whatever face was measured, and the conduction offsets on 40, many of them derived from measured gaps. They were 0.91 and 0.93 eV off (root mean square). Half of the valence offsets were within 0.38 eV, but 19 missed by over 1 eV, and the worst by 3.9 eV. Sorted afterwards, those with a face that is said to be made neutral by a partly filled plane, or with a warning of a field, did no better than predicting no change, and those with a gap of over 6 eV were about 1.2 eV off. The work and the dipole are unchecked. About a fifth of the library was added after this comparison: most of its magnets, ordered alloys and semimetals, every crystal of over 24 atoms, and those with Pr, Nd or a noble gas.", "properties": {"valence offset": {"bar": "missed, with a mean error in a change of 0.92 eV, against a bar of 0.35 and 1.76 for predicting no change", "least_change_taken_as_resolved": "0.95 eV"}, "conduction offset": {"bar": "missed, with a mean error in a change of 0.70 eV, against a bar of 0.35 and 1.42 for predicting no change", "least_change_taken_as_resolved": "0.95 eV"}}}, "known_limit": "Our DFT code often warns that a k-mesh, which is shifted off Γ, lacks the crystal's symmetry. For 107 bulk crystals with that warning, the HSE06 gaps were within 0.1 eV of VASP's. Its effect on the slabs is untested.", "warnings": ["Nothing tests how far the two crystals would react in time, or whether this interface could be grown. Other faces, endings or oxygen contents can give very different values."], "caution": "Some of these results are doubtful; see the notes after them.", "substrate": {"formula": "PbS", "space_group": "Fm-3m", "lattice_lengths_A": [5.944, 5.944, 5.944], "face": "(111)", "cells_in_the_ending": 2, "outer_planes_before_relaxing": "Pb, S₂ at 1.7 Å", "on_the_relaxed_bare_face": "each element's outermost atom lies at a depth of 0.0 Å for Pb and 1.3 Å for S", "hse06_gap_eV": 0.3, "r2scan_rvv10_gap_without_spin_orbit_coupling_eV": 0.59, "spin_orbit_coupling_included": true, "bare_ionisation_energy_eV": 4.01, "bare_electron_affinity_eV": 3.71}, "film": {"formula": "SrZn2As2", "space_group": "P-3m1", "lattice_lengths_A": [4.202, 4.202, 7.247], "face": "(0001)", "cells_in_the_ending": 1, "outer_planes_before_relaxing": "Zn, As at 0.7 Å, Sr at 2.7 Å", "on_the_relaxed_bare_face": "each element's outermost atom lies at a depth of 0.0 Å for Zn, 0.4 Å for As and 2.5 Å for Sr", "note": "The lattice lengths are the unstrained crystal's, and the bare levels the strained film's.", "hse06_gap_eV": 1.09, "r2scan_rvv10_gap_without_spin_orbit_coupling_eV": 0.73, "spin_orbit_coupling_included": true, "bare_ionisation_energy_eV": 4.7, "bare_electron_affinity_eV": 3.62}, "fit": "2 cells of SrZn₂As₂(0001) on 2 of PbS(111), with [11-20] along [10-1], in 30.6 Å² and 68 atoms; the film is strained by +0.0% and +0.0% in the plane and +0.1% along its normal", "values": {"valence_offset_eV": -0.15, "conduction_offset_eV": 0.63, "work_of_separation_J_per_m2": 0.57, "shortest_distance_across_A": 2.42, "interface_dipole_eV": 0.54, "alignment": "straddling (type I), with the lower conduction edge in PbS and the higher valence edge in PbS"}, "standard_errors": {}, "definitions": {"valence_offset_eV": "The film's valence edge less the substrate's.", "conduction_offset_eV": "The film's conduction edge less the substrate's.", "work_of_separation_J_per_m2": "The energy to part the interface into two relaxed slabs, with the film still strained.", "shortest_distance_across_A": "The shortest distance between an atom of the substrate and one of the film.", "interface_dipole_eV": "How far joining raises the film's levels against the substrate's, from where a common vacuum level puts them."}, "search": ["the learned potential PET-MAD, with D3's dispersion, relaxed 32 placings, and has a work of separation of 0.62 J/m² for this one", "PbS(111) is made neutral by a partly filled outer plane, and ends, before relaxing and in 2 cells of its face, in Pb, S₂ at 1.7 Å", "SrZn₂As₂ ends, before relaxing and in one cell of its face, in Zn, As at 0.7 Å, Sr at 2.7 Å"], "other_endings": [], "bonding": "shortest distance across 2.42 Å (Zn–S, the film's atom first); contacts within 1.17 times their covalent radii and 0.7 Å of both atoms' shortest: Zn–S 3.3 per nm² at 2.42 Å, Zn–Pb 9.8 per nm² at 3.03–3.11 Å", "structure": {"cell_A": [[4.203, 0.0, 0.0], [0.0, 7.28, 0.0], [0.0, 0.0, 67.2]], "symbols": "Pb S S Pb Pb S S Pb Pb S S Pb Pb S S Pb Pb S S Pb Pb S S Pb Pb S S Pb Zn As Sr As Zn Zn As Sr As Zn Zn As Sr As Zn Zn As Sr As Zn Zn As Sr As Zn Zn As Sr As Zn Zn As Sr As Zn Zn As Sr As Zn", "substrate_atoms": 28, "positions_from_the_learned_potential_A": [[2.11, 6.24, 7.69], [0.0, 5.03, 9.0], [2.1, 1.09, 9.21], [4.2, 0.05, 10.84], [2.11, 3.64, 10.85], [2.1, 5.99, 12.61], [0.0, 2.51, 12.52], [2.1, 1.21, 14.29], [0.0, 4.85, 14.29], [0.0, 0.0, 16.01], [2.1, 3.64, 16.01], [0.0, 2.43, 17.73], [2.1, 6.07, 17.73], [2.1, 1.21, 19.44], [0.0, 4.85, 19.44], [2.1, 3.64, 21.16], [0.0, 0.0, 21.16], [0.0, 2.43, 22.87], [2.1, 6.07, 22.87], [0.0, 4.85, 24.59], [2.1, 1.21, 24.59], [2.1, 3.64, 26.33], [4.2, 0.0, 26.24], [2.1, 6.13, 27.98], [0.0, 2.37, 28.11], [0.0, 4.89, 29.56], [2.1, 1.19, 29.89], [2.1, 3.76, 31.01], [4.2, 2.4, 59.51], [2.1, 1.18, 59.16], [2.1, 3.61, 57.06], [0.0, 2.4, 55.09], [2.1, 1.18, 54.37], [0.0, 2.4, 52.5], [2.1, 1.18, 51.78], [2.1, 3.61, 49.81], [0.0, 2.4, 47.84], [2.1, 1.18, 47.12], [0.0, 2.4, 45.25], [2.1, 1.18, 44.52], [2.1, 3.61, 42.55], [0.0, 2.4, 40.58], [2.1, 1.18, 39.86], [0.0, 2.4, 37.99], [2.1, 1.18, 37.29], [2.1, 3.56, 35.32], [4.2, 2.35, 33.2], [2.11, 1.04, 32.31], [2.1, 6.04, 59.51], [4.2, 4.82, 59.16], [0.0, 7.25, 57.06], [2.1, 6.04, 55.09], [0.0, 4.82, 54.37], [2.1, 6.04, 52.5], [0.0, 4.82, 51.78], [0.0, 7.25, 49.81], [2.1, 6.04, 47.84], [0.0, 4.82, 47.12], [2.1, 6.04, 45.25], [0.0, 4.82, 44.52], [0.0, 7.25, 42.55], [2.1, 6.04, 40.58], [0.0, 4.82, 39.86], [2.1, 6.04, 37.99], [0.0, 4.82, 37.26], [4.2, 0.02, 35.33], [2.1, 6.07, 33.34], [0.0, 4.84, 33.02]], "relaxed_positions_A": [[2.11, 6.24, 7.69], [0.0, 5.03, 9.0], [2.1, 1.09, 9.21], [4.2, 0.05, 10.84], [2.11, 3.64, 10.85], [2.1, 5.99, 12.61], [0.0, 2.51, 12.52], [2.1, 1.21, 14.29], [0.0, 4.85, 14.29], [0.0, 0.0, 16.01], [2.1, 3.64, 16.01], [0.0, 2.43, 17.73], [2.1, 6.07, 17.73], [2.1, 1.21, 19.44], [0.0, 4.85, 19.44], [2.1, 3.64, 21.16], [0.0, 0.0, 21.16], [0.0, 2.43, 22.87], [2.1, 6.07, 22.87], [0.0, 4.85, 24.59], [2.1, 1.21, 24.59], [2.1, 3.64, 26.35], [4.2, -0.0, 26.25], [2.1, 6.13, 27.96], [0.0, 2.36, 28.1], [0.0, 4.9, 29.56], [2.1, 1.18, 29.9], [2.1, 3.76, 30.98], [4.2, 2.4, 59.52], [2.1, 1.19, 59.18], [2.1, 3.62, 57.07], [0.0, 2.4, 55.1], [2.1, 1.19, 54.38], [0.0, 2.4, 52.51], [2.1, 1.19, 51.79], [2.1, 3.62, 49.82], [0.0, 2.4, 47.85], [2.1, 1.19, 47.13], [0.0, 2.4, 45.26], [2.1, 1.19, 44.54], [2.1, 3.62, 42.57], [0.0, 2.4, 40.6], [2.1, 1.19, 39.88], [0.0, 2.4, 38.01], [2.1, 1.19, 37.3], [2.1, 3.58, 35.33], [4.2, 2.37, 33.2], [2.1, 1.05, 32.32], [2.1, 6.05, 59.52], [4.2, 4.83, 59.18], [0.0, 7.26, 57.07], [2.1, 6.05, 55.1], [0.0, 4.83, 54.38], [2.1, 6.05, 52.51], [0.0, 4.83, 51.79], [0.0, 7.26, 49.82], [2.1, 6.05, 47.85], [0.0, 4.83, 47.13], [2.1, 6.05, 45.26], [0.0, 4.83, 44.54], [0.0, 7.26, 42.57], [2.1, 6.05, 40.6], [0.0, 4.83, 39.88], [2.1, 6.05, 38.01], [0.0, 4.84, 37.28], [4.2, 0.03, 35.33], [2.1, 6.08, 33.35], [0.0, 4.86, 33.0]], "largest_force_eV_per_A": 0.06}, "notes_on_the_results": {"warnings": ["PbS's bare levels, and so the dipole, are those of its partly filled plane, and may be far from a real surface's. So may the line-up, where the crystals hardly bond.", "Spin–orbit coupling may close or invert PbS's gap, so its edges may be out by a few tenths of an eV.", "The comparison with measurements had no search of the whole zone, and took every spin–orbit shift from r²SCAN, so it doesn't test how the edges of PbS are found here."]}, "run_times": ["structure search with the learned potential PET-MAD and D3 (68 atoms): 89 s on 16 vCPUs (Intel Xeon).", "r²SCAN+rVV10 potentials and edges of a bulk crystal in our DFT code, 2 runs (2 to 5 atoms): 5 s each on 16 vCPUs (AMD EPYC).", "HSE06 band edges of a bulk crystal in our DFT code, 2 runs (2 to 5 atoms): 7 to 8 s each on 16 vCPUs (AMD EPYC).", "r²SCAN+rVV10 relaxation of a slab in our DFT code, 3 runs (28 to 68 atoms): 41 to 288 s each on 16 vCPUs (Intel Xeon).", "r²SCAN+rVV10 single point of a slab in our DFT code, 3 runs (28 to 68 atoms): 22 to 97 s each on 16 vCPUs (AMD EPYC, Intel Xeon).", "HSE06 band edges of PbS, at listed points and over the zone, in our DFT code (2 atoms): 9 s on 16 vCPUs (AMD EPYC).", "HSE06 band edges of PbS over the zone, without and with spin–orbit coupling, each started from r²SCAN, in our DFT code (2 atoms): 54 s on 16 vCPUs (Intel Xeon).", "HSE06 band edges of SrZn₂As₂, at listed points and over the zone, in our DFT code (5 atoms): 10 s on 16 vCPUs (AMD EPYC)."]}